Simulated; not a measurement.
{"title": "Ordered monolayers of R–PO(OH)₂ (R = 1H,1H,2H,2H-perfluorodecyl) on bare TiC(100)", "method": "Plane-wave PAW DFT in VASP 6.6.1, at 0 K with no vibrations. rev-vdW-DF2 relaxed the structures, and r²SCAN+rVV10, optB88-vdW and BEEF-vdW are single points on those. The three vdW-DFs use VASP's recommended PAW datasets at 500 eV, and r²SCAN+rVV10 harder ones at 600 eV. The single points have real-space projectors, a dipole correction and on a metal a finer mesh of k-points than the relaxations. Smearing is Gaussian, of 0.15 eV on a metal and otherwise 0.03, and energies are extrapolated to none. At each density, rigid molecules with extended chains were packed from random starts, the learned potential PET-MAD-S with D3 relaxed and varied the best of those, and DFT relaxed the lowest few. The free molecule is the lowest of up to four conformers, with its chain extended. A second search on the potential began from the lowest arrangements of the heads and their protons that it had found with ethyl tails.", "known_errors": "This kind of calculation missed our marks against measured monolayers, each of which was compared at its measured density, or else at the one with the lowest energy per molecule. For 33 layers the change of work function was off by 0.5 to 0.6 eV (69 to 87%, by the functional), mostly too negative, which is about as poor as guessing one value. Only 8 of those were measured from a clean face, and there rev-vdW-DF2 was off by 0.4 eV (56%). The tilts of 22 were off by 23° (109%), mostly too large. The thicknesses of 13 were off by 18%, and the densities of 18 by 19%, both mostly too small. The energies are unchecked. A second, harder search of 55 random layers found a packing over 0.1 eV lower for 3 of them, by up to 0.3 eV (16%). It moved their changes of work function, which depend strongly on the packing, by about 0.14 eV (12%) on average, and by up to 1.6 eV. Finer k-points moved 16 layers' energies by at most 0.02 eV (0.3% on average). The layer is a perfect crystal with at most three molecules in its cell, on a flat face. So small a cell can space the heads unevenly, which overstates a layer's crowding. A real layer has disordered chains, domains and pinholes, and may rebuild the face, as thiolates do on Cu, Ag and Au by binding adatoms. The search started from the stated form of the head, with acidic protons free to move, so another form may be lower. No barrier to forming the layer, or to its falling apart, was calculated. The energies leave out the entropy that a gas loses on binding, and any solvent, so they don't by themselves say which density forms. ", "face": {"name": "bare TiC(100)", "made": "The slab was cut from the bulk crystal, with 4 atomic layers. The lowest 2 are held at the bulk's places. It keeps the lattice constants of r²SCAN+rVV10, and was relaxed again in each layer's own cell.", "known_error": "This slab is thin: with four more planes, two layers' changes of work function moved by 0.10 and 0.06 eV (5 and 19%), and the energy moved by at most 0.05 eV (4%)."}, "molecule": {"formula": "C₁₀H₆F₁₇O₃P", "smiles": "OP(=O)(O)CCC(F)(F)C(F)(F)C(F)(F)C(F)(F)C(F)(F)C(F)(F)C(F)(F)C(F)(F)F", "R": "1H,1H,2H,2H-perfluorodecyl"}, "equation": "R–PO(OH)₂ → RPO₃H* + ½ H₂", "notation": "* marks what is on the face, and a negative energy is downhill from the clean face and the gas. A tilt is from the face's normal, and the thickness runs from the clean face's highest atom to each molecule's highest, both other than H, and is averaged over the cell's molecules. The change of work function is that of the vacuum level over the face, against that under the slab.", "layers": [{"molecules_per_nm²": 3.57, "area_per_molecule_Å²": 28.0, "molecules_in_the_cell": 2, "k_points": "7×5", "energy_of_the_equation_per_molecule_eV": {"rev-vdW-DF2": -2.43, "r²SCAN+rVV10": -2.69, "optB88-vdW": -3.08, "BEEF-vdW": -2.26}, "energy_per_area_in_rev-vdW-DF2_eV_per_nm²": -8.7, "change_of_work_function_eV": {"rev-vdW-DF2": 1.5, "r²SCAN+rVV10": 1.57, "optB88-vdW": 1.54, "BEEF-vdW": 1.67}, "work_function_of_the_clean_slab_eV": {"rev-vdW-DF2": 4.68, "r²SCAN+rVV10": 4.53, "optB88-vdW": 4.68, "BEEF-vdW": 4.63}, "tilt_of_each_tail_degrees": [20, 24], "thickness_Å": 16.0, "gauche_bonds_within_the_cell's_tails": 0, "each_molecule's_bonds_to_the_face_Å": ["O–Ti 2.01, O–Ti 2.15", "O–Ti 2.00, O–Ti 2.13"], "packings_relaxed_with_the_potential": 234, "DFT's_other_packings_above_it_eV_per_molecule": [0.02]}, {"molecules_per_nm²": 3.06, "area_per_molecule_Å²": 32.7, "molecules_in_the_cell": 2, "k_points": "4×6", "energy_of_the_equation_per_molecule_eV": {"rev-vdW-DF2": -2.41, "r²SCAN+rVV10": -2.66, "optB88-vdW": -3.02, "BEEF-vdW": -2.26}, "energy_per_area_in_rev-vdW-DF2_eV_per_nm²": -7.4, "change_of_work_function_eV": {"rev-vdW-DF2": 1.14, "r²SCAN+rVV10": 1.19, "optB88-vdW": 1.17, "BEEF-vdW": 1.28}, "work_function_of_the_clean_slab_eV": {"rev-vdW-DF2": 4.69, "r²SCAN+rVV10": 4.55, "optB88-vdW": 4.7, "BEEF-vdW": 4.65}, "tilt_of_each_tail_degrees": [33, 39], "thickness_Å": 14.6, "gauche_bonds_within_the_cell's_tails": 0, "each_molecule's_bonds_to_the_face_Å": ["O–Ti 2.01, O–Ti 2.15", "O–Ti 2.01, O–Ti 2.11"], "packings_relaxed_with_the_potential": 239, "DFT's_other_packings_above_it_eV_per_molecule": [0.01, 0.22, 0.28]}, {"molecules_per_nm²": 2.68, "area_per_molecule_Å²": 37.3, "molecules_in_the_cell": 1, "k_points": "7×8", "energy_of_the_equation_per_molecule_eV": {"rev-vdW-DF2": -2.08, "r²SCAN+rVV10": -2.34, "optB88-vdW": -2.74, "BEEF-vdW": -2.01}, "energy_per_area_in_rev-vdW-DF2_eV_per_nm²": -5.6, "change_of_work_function_eV": {"rev-vdW-DF2": 1.2, "r²SCAN+rVV10": 1.25, "optB88-vdW": 1.23, "BEEF-vdW": 1.32}, "work_function_of_the_clean_slab_eV": {"rev-vdW-DF2": 4.7, "r²SCAN+rVV10": 4.55, "optB88-vdW": 4.69, "BEEF-vdW": 4.65}, "tilt_of_each_tail_degrees": [49], "thickness_Å": 12.7, "gauche_bonds_within_the_cell's_tails": 0, "each_molecule's_bonds_to_the_face_Å": ["O–Ti 2.02, O–Ti 2.04"], "packings_relaxed_with_the_potential": 236, "DFT's_other_packings_above_it_eV_per_molecule": [0.03, 0.05, 0.08]}], "between_the_densities": {"molecules_per_nm²_with_the_lowest_energy_per_molecule": {"rev-vdW-DF2": 3.57, "r²SCAN+rVV10": 3.57, "optB88-vdW": 3.57, "BEEF-vdW": 3.57}, "one_density_is_within_0.05_eV_of_the_lowest_in_every_method": true, "energy_of_each_added_molecule_eV": {"from 2.68 to 3.06 per nm²": {"rev-vdW-DF2": -4.7, "r²SCAN+rVV10": -4.9, "optB88-vdW": -5.0, "BEEF-vdW": -4.0}, "from 3.06 to 3.57 per nm²": {"rev-vdW-DF2": -2.6, "r²SCAN+rVV10": -2.9, "optB88-vdW": -3.4, "BEEF-vdW": -2.3}}, "note": "An added molecule's energy is a small difference between two layers, which magnifies their errors several times."}, "structure_of_one_layer": {"molecules_per_nm²": 3.06, "cell_Å": [[-5.932, 7.626, 0.0], [-5.931, -3.389, 0.0], [0.0, 0.0, 42.0]], "atoms_Å": ["Ti -6.36 -1.27 1.00 held", "C -4.24 -0.85 1.00 held", "Ti -4.24 -0.85 3.16 held", "C -2.12 -0.42 3.16 held", "Ti -2.12 -0.41 5.33", "C -0.00 0.01 5.31", "Ti -0.00 -0.04 7.55", "C -2.94 3.85 7.44", "Ti -4.66 1.27 1.00 held", "C -2.54 1.69 1.00 held", "Ti -2.54 1.69 3.16 held", "C -6.36 -1.27 3.16 held", "Ti -6.35 -1.29 5.33", "C -4.24 -0.85 5.31", "Ti -4.24 -0.84 7.55", "C -7.22 2.97 7.47", "Ti -9.74 4.66 1.00 held", "C -7.63 5.08 1.00 held", "Ti -7.63 5.08 3.16 held", "C -5.51 5.51 3.16 held", "Ti -5.51 5.51 5.31", "C -9.33 2.54 5.30", "Ti -9.30 2.54 7.37", "C -6.39 -1.25 7.47", "Ti -2.12 -0.42 1.00 held", "C 0.00 0.00 1.00 held", "Ti 0.00 0.00 3.16 held", "C -9.74 4.66 3.16 held", "Ti -9.77 4.68 5.32", "C -7.62 5.09 5.31", "Ti -7.63 5.08 7.38", "C -4.68 1.24 7.47", "Ti -7.20 2.97 1.00 held", "C -5.08 3.39 1.00 held", "Ti -5.08 3.39 3.16 held", "C -2.97 3.81 3.16 held", "Ti -2.98 3.80 5.31", "C -6.77 0.85 5.30", "Ti -6.78 0.85 7.37", "C -9.69 4.64 7.44", "Ti -5.51 5.51 1.00 held", "C -9.32 2.54 1.00 held", "Ti -9.32 2.54 3.16 held", "C -7.20 2.97 3.16 held", "Ti -7.19 2.97 5.29", "C -5.08 3.38 5.30", "Ti -5.10 3.40 7.56", "C -2.11 -0.44 7.49", "Ti -2.97 3.81 1.00 held", "C -6.78 0.85 1.00 held", "Ti -6.78 0.85 3.16 held", "C -4.66 1.27 3.16 held", "Ti -4.64 1.28 5.34", "C -2.55 1.69 5.32", "Ti -2.53 1.71 7.56", "C -5.51 5.50 7.46", "O -4.70 1.19 11.04", "P -3.98 2.46 10.43", "O -4.92 3.29 9.56", "O -2.70 1.99 9.68", "C -3.58 3.52 11.82", "C -2.85 2.87 13.01", "C -2.29 3.95 13.92", "F -3.31 4.73 14.41", "F -1.44 4.79 13.21", "C -1.48 3.39 15.12", "F -2.35 2.72 15.94", "F -0.56 2.48 14.65", "C -0.69 4.45 15.97", "F -1.46 5.57 16.11", "F 0.45 4.78 15.29", "C -0.30 3.94 17.40", "F -1.42 3.94 18.18", "F 0.18 2.66 17.29", "C 0.80 4.81 18.10", "F 2.02 4.46 17.60", "F 0.57 6.13 17.83", "C 0.83 4.63 19.66", "F 0.66 3.31 19.96", "F -0.21 5.34 20.20", "C 2.16 5.12 20.32", "F 3.14 4.19 20.09", "F 2.54 6.30 19.76", "C 2.08 5.34 21.87", "F 1.32 6.41 22.16", "F 1.56 4.25 22.48", "F 3.33 5.56 22.34", "H -1.35 1.92 10.53", "H -4.53 3.97 12.14", "H -2.97 4.33 11.39", "H -2.01 2.24 12.68", "H -3.54 2.25 13.60", "O -11.61 4.30 9.55", "P -11.14 5.47 10.41", "O -12.38 6.13 11.13", "O -10.35 6.56 9.65", "C -10.08 4.83 11.71", "C -9.57 5.92 12.67", "C -8.40 5.40 13.49", "F -7.29 5.22 12.67", "F -8.70 4.17 14.04", "C -7.99 6.35 14.64", "F -7.93 7.63 14.14", "F -8.99 6.32 15.58", "C -6.61 6.02 15.33", "F -5.62 6.62 14.59", "F -6.41 4.68 15.32", "C -6.52 6.53 16.80", "F -7.06 7.79 16.86", "F -7.25 5.69 17.60", "C -5.05 6.59 17.36", "F -4.40 5.45 16.99", "F -4.42 7.67 16.81", "C -4.98 6.71 18.92", "F -5.21 5.48 19.47", "F -5.96 7.56 19.35", "C -3.60 7.25 19.43", "F -2.60 6.67 18.70", "F -3.57 8.60 19.25", "C -3.31 6.96 20.94", "F -4.35 7.37 21.71", "F -3.08 5.65 21.15", "F -2.20 7.65 21.30", "H -10.54 7.99 10.46", "H -9.23 4.35 11.18", "H -10.63 4.04 12.25", "H -10.37 6.24 13.35", "H -9.21 6.80 12.12"]}, "run_times": ["rev-vdW-DF2 relaxation of a molecule in VASP, with the learned potential PET-MAD-S choosing the steps, 3 runs (37 atoms): 749 to 2,086 s each on 32 vCPUs (AMD EPYC).", "single points of a molecule in VASP, in rev-vdW-DF2, optB88-vdW, BEEF-vdW (37 atoms): 1,159 s on 32 vCPUs (AMD EPYC).", "single points of a molecule in VASP, in r²SCAN+rVV10 (37 atoms): 684 s on 32 vCPUs (AMD EPYC).", "rev-vdW-DF2 relaxation of a molecule in VASP, with the learned potential PET-MAD-S choosing the steps (2 atoms): 160 s on 8 vCPUs (AMD EPYC).", "single points of a molecule in VASP, in rev-vdW-DF2, optB88-vdW, BEEF-vdW (2 atoms): 206 s on 8 vCPUs (AMD EPYC).", "single points of a molecule in VASP, in r²SCAN+rVV10 (2 atoms): 183 s on 8 vCPUs (AMD EPYC).", "search over packings with the learned potential PET-MAD-S and D3, 12 runs (72 to 128 atoms): 291 to 1,010 s each on 32 vCPUs (AMD EPYC, Intel Xeon).", "rev-vdW-DF2 relaxation in VASP, with the learned potential PET-MAD-S choosing the steps, 15 runs (56 to 128 atoms): 1,559 to 13,070 s each on 32 vCPUs (AMD EPYC, Intel Xeon).", "rev-vdW-DF2 relaxation in VASP, with the learned potential PET-MAD-S choosing the steps, 6 runs (32 to 48 atoms): 1,473 to 2,947 s each on 16 vCPUs (AMD EPYC, Intel Xeon).", "single points in VASP, in rev-vdW-DF2, optB88-vdW, BEEF-vdW, 5 runs (56 to 128 atoms): 3,526 to 5,526 s each on 32 vCPUs (AMD EPYC, Intel Xeon).", "single points in VASP, in r²SCAN+rVV10, 6 runs (32 to 128 atoms): 2,457 to 14,736 s each on 32 vCPUs (AMD EPYC, Intel Xeon).", "single points in VASP, in rev-vdW-DF2, with spin, 3 runs (68 to 128 atoms): 943 to 4,073 s each on 32 vCPUs (AMD EPYC, Intel Xeon).", "single points in VASP, in rev-vdW-DF2, optB88-vdW, BEEF-vdW, 3 runs (32 to 48 atoms): 2,096 to 5,733 s each on 16 vCPUs (AMD EPYC, Intel Xeon).", "search over packings with the learned potential PET-MAD-S and D3, 6 runs (44 to 68 atoms): 202 to 443 s each on 16 vCPUs (AMD EPYC, Intel Xeon)."]}